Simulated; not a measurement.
{"property": "wetting of a surface by a metal: the energies of its first pseudomorphic layers", "metal": "Zn", "substrate": "bare MgO(100)", "series": ["Whole layers on bare MgO(100), by the metal", "Whole layers of Zn, by the substrate"], "slab": "The slab was cut from the bulk crystal, with 3 planes, of which the lowest is held. Its back is bare and relaxed. Its cell has 6 atoms.", "method": "Plane-wave PAW DFT, with a dipole correction, a 16×16 k-mesh shifted off Γ and 0.15 eV of Gaussian smearing, from which the energies are extrapolated to none. r²SCAN+rVV10 (cutoff 570 eV) chose the structures. PBEsol (510 eV) and rev-vdW-DF2 (510 eV) relaxed those again wherever they give a value, with no wider search. All are on r²SCAN+rVV10's lattice. In the DFT code each final energy had a search for lower electronic states with collinear spins, which doesn't try every magnetic order. There is no spin–orbit, zero-point or thermal term, and no vibrations were calculated. The free atom is in each method's lowest state, which needn't be the real atom's.", "search": "Each layer has one atom in the face's smallest cell. It was relaxed from several symmetric places on each of the lowest stacks so far. Each method then relaxed the best again from a shifted start with no symmetry, while the other places may be saddles. The face's smallest cell allows nothing with a longer period, such as a slightly denser or looser layer, a dislocation, a ripple, or an alloy or antiferromagnetic order within a layer, any of which could lie lower. The clean face is unreconstructed too, which favours wetting where the real one reconstructs.", "definitions": "A layer's energy is the best stack's with it less the best without it, for each atom, over the unstrained bulk metal. If the first is negative, a whole layer is lower than large islands on this bare surface, so the metal wets it in equilibrium. If it's positive, this pseudomorphic layer alone doesn't wet.", "known_errors": "This method missed our own mark against measurements. In r²SCAN+rVV10 the first layer's sign gave the observed growth in 29 of 35 pairs, and wrongly said 'wets' in 1 and 'does not wet' in 5, while guessing that metals alone are wetted gets 29. Most of the latter misses are cobalt's. Real growth needn't be in equilibrium, and no nitride or carbide was among those pairs. On twelve of their own faces, metals' layers, which should be zero, were within 0.04 eV of it (about 1% of their cohesive energies). The smallest cell can hold a layer that isn't stable. ", "layers'_energies_over_the_bulk_metal_eV": {"layer 1": {"r²SCAN+rVV10": 0.8, "PBEsol": 0.78, "rev-vdW-DF2": 0.59}, "layer 2": {"r²SCAN+rVV10": 0.13, "PBEsol": 0.12, "rev-vdW-DF2": 0.19}, "layer 3": {"r²SCAN+rVV10": 0.11, "PBEsol": 0.09, "rev-vdW-DF2": 0.06}}, "agreement_on_the_sign": {"layer 1": "all 3 methods agree", "layer 2": "all 3 methods agree", "layer 3": "all 3 methods agree"}, "first_layer's_change_of_the_surface_energy_J_per_m2": {"r²SCAN+rVV10": 1.46, "PBEsol": 1.43, "rev-vdW-DF2": 1.08}, "first_layer's_binding_against_free_atoms_eV": {"r²SCAN+rVV10": 0.88, "PBEsol": 0.8, "rev-vdW-DF2": 0.51}, "free_atom's_unpaired_electrons": {"r²SCAN+rVV10": 0.0, "PBEsol": 0.0, "rev-vdW-DF2": 0.0}, "bulk_metal_cohesive_energy_eV": {"r²SCAN+rVV10": 1.69, "PBEsol": 1.58, "rev-vdW-DF2": 1.1}, "in_r²SCAN+rVV10": {"surface_cell_ang": [[2.966, 0.0], [0.0, 2.966]], "bulk_metal": "hcp, with a = 2.595 Å and c = 4.881 Å", "principal_strains_of_the_layers_percent": {"against bcc (100) at the same volume per atom": [-2.8, -2.8]}, "clean_slab": {"highest_filled_and_lowest_empty_level_on_the_mesh_from_the_vacuum_eV": [-5.48, -1.31]}, "with 1 layer": {"neighbours_beneath_from_the_first_layer_up": ["1 O at 2.44 Å, and straight above O at a depth of 2.44 Å"], "top_layer's_other_places_over_this_one_eV": {"2 O at 3.19 Å and 2 Mg at 3.20 Å": 0.16, "1 Mg at 3.21 Å, and straight above Mg at a depth of 3.21 Å": 0.23}, "bader_charges_from_the_first_layer_up_e": [-0.03], "Hirshfeld_moments_from_the_first_layer_up_muB": [0.0], "work_function_eV": 4.01, "atoms_ang": ["O 0.000 0.000 2.000", "Mg 1.483 1.483 2.040", "Mg 0.000 0.000 4.114", "O 1.483 1.483 4.125", "Mg 1.483 1.483 6.234", "O 0.000 0.000 6.215", "Zn 0.000 0.000 8.656"]}, "with 2 layers": {"neighbours_beneath_from_the_first_layer_up": ["1 O at 2.35 Å, and straight above O at a depth of 2.35 Å", "4 Zn at 2.51 Å, and straight above Mg at a depth of 3.70 Å"], "bader_charges_from_the_first_layer_up_e": [-0.03, 0.0], "Hirshfeld_moments_from_the_first_layer_up_muB": [0.0, 0.0], "work_function_eV": 4.37, "atoms_ang": ["O 0.000 0.000 2.000", "Mg 1.483 1.483 2.040", "Mg 0.000 0.000 4.114", "O 1.483 1.483 4.126", "Mg 1.483 1.483 6.242", "O 0.000 0.000 6.216", "Zn 0.000 0.000 8.566", "Zn 1.483 1.483 9.939"]}, "with 3 layers": {"neighbours_beneath_from_the_first_layer_up": ["1 O at 2.34 Å, and straight above O at a depth of 2.34 Å", "4 Zn at 2.59 Å, and straight above Mg at a depth of 3.83 Å", "4 Zn at 2.65 Å, and straight above Zn at a depth of 3.14 Å"], "bader_charges_from_the_first_layer_up_e": [-0.03, -0.02, 0.01], "Hirshfeld_moments_from_the_first_layer_up_muB": [0.0, 0.0, 0.0], "work_function_eV": 4.39, "atoms_ang": ["O 0.000 0.000 2.000", "Mg 1.483 1.483 2.040", "Mg 0.000 0.000 4.115", "O 1.483 1.483 4.128", "Mg 1.483 1.483 6.245", "O 0.000 0.000 6.218", "Zn 0.000 0.000 8.554", "Zn 1.483 1.483 10.075", "Zn 2.966 2.966 11.692"]}}, "run_times": ["r²SCAN+rVV10 relaxation of a clean slab (6 atoms): 30 s on 16 vCPUs (AMD EPYC).", "r²SCAN+rVV10 relaxation of whole layers, with the search for lower states, in the DFT code, 12 runs (7 to 9 atoms): 38 to 78 s each on 8 vCPUs (AMD EPYC, Intel Xeon).", "r²SCAN+rVV10 relaxation of whole layers from a shifted start, with no symmetry, in the DFT code, 7 runs (7 to 9 atoms): 37 to 70 s each on 8 vCPUs (AMD EPYC).", "PBEsol relaxation of a clean slab (6 atoms): 5 s on 16 vCPUs (AMD EPYC).", "PBEsol relaxation of whole layers, with the search for lower states, in the DFT code, 3 runs (7 to 9 atoms): 27 to 31 s each on 8 vCPUs (AMD EPYC).", "PBEsol relaxation of whole layers from a shifted start, with no symmetry, in the DFT code, 3 runs (7 to 9 atoms): 18 to 35 s each on 8 vCPUs (AMD EPYC).", "rev-vdW-DF2 relaxation of a clean slab (6 atoms): 7 s on 16 vCPUs (AMD EPYC).", "rev-vdW-DF2 relaxation of whole layers, with the search for lower states, in the DFT code, 3 runs (7 to 9 atoms): 33 to 43 s each on 8 vCPUs (AMD EPYC).", "rev-vdW-DF2 relaxation of whole layers from a shifted start, with no symmetry, in the DFT code, 3 runs (7 to 9 atoms): 25 to 31 s each on 8 vCPUs (AMD EPYC).", "r²SCAN+rVV10 single point of a clean slab, with the search for lower states, in the DFT code (6 atoms): 23 s on 16 vCPUs (AMD EPYC).", "r²SCAN+rVV10 states of a free atom in the DFT code (1 atoms): 24 s on 8 vCPUs (AMD EPYC).", "r²SCAN+rVV10 relaxation of a bulk metal in the DFT code (2 atoms): 16 s on 8 vCPUs (AMD EPYC).", "PBEsol single point of a clean slab, with the search for lower states, in the DFT code (6 atoms): 16 s on 16 vCPUs (AMD EPYC).", "PBEsol states of a free atom in the DFT code (1 atoms): 13 s on 8 vCPUs (AMD EPYC).", "PBEsol relaxation of a bulk metal in the DFT code (2 atoms): 9 s on 8 vCPUs (AMD EPYC).", "rev-vdW-DF2 single point of a clean slab, with the search for lower states, in the DFT code (6 atoms): 17 s on 16 vCPUs (AMD EPYC).", "rev-vdW-DF2 states of a free atom in the DFT code (1 atoms): 20 s on 8 vCPUs (AMD EPYC).", "rev-vdW-DF2 relaxation of a bulk metal in the DFT code (2 atoms): 12 s on 8 vCPUs (AMD EPYC)."]}